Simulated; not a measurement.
{"material": "Pm-3m RuAl(110) on P-31m SrSb₂O₆(10-11)", "family": "metals on semiconductors and insulators", "design": {"substrate": "SrSb2O6", "film": "RuAl", "fit": 1}, "method": "One abrupt interface between two stoichiometric slabs in vacuum, at 0 K, with the film strained to the substrate. Indices are on the axes of each space group's standard setting. Each crystal was relaxed beforehand in r²SCAN+rVV10 in VASP. The learned potential PET-MAD ranked its faces and endings, and with D3 chose the arrangement, and but for magnetic metals and some other magnets set the film's thinning and inner displacements and each slab's far face, which DFT holds as they are. r²SCAN+rVV10 in our DFT code (PAW, 480 eV, dipole correction) relaxed up to 6 Å on each side of the interface, and the same atoms of each slab alone, for up to three pairs of endings. The values are those of the pair with the highest work of separation less the cost of its two cuts, which is the potential's less what the bare slabs gain in DFT. Band edges are those of the unstrained bulk crystals in HSE06, plus any spin–orbit shift from r²SCAN in VASP, lined up by the atoms' potentials in each slab's middle, and followed to the interface along any field there.", "check_against_measurements": {"summary": "The barriers were compared with published measurements on 249 pairs, whatever face was measured and with a pair's two barriers related by its measured gap, and were 0.45 eV off for electrons and 0.53 for holes (root mean square), with the largest misses on wide gaps. Their differences between two substrates under one metal beat predicting none, though for electrons only narrowly without the gaps of over 5 eV, but those between two metals on one substrate didn't: they were 0.44 eV off against 0.38, though 70% of those measured at 0.2 eV or more had the right sign. The works were compared with those of 62 pairs, mostly from liquid drops on ceramics or glass and then raised by 28% (the median by which the solid metals' calculated surface energies exceed their liquids' measured surface tensions), and were 0.76 J/m² too high on average, most of all on nitrides, SiC and diamond, and their differences were worse than predicting none (1.04 against 0.54 J/m²). The dipole is unchecked. Where two metals' barriers were calculated to differ by 0.65 eV or more, the measured difference was typically a third of that, so a ranking of metals is the calculation's, and may not hold in real contacts. The 25 electron barriers that were calculated at 0.6 eV or less, with 1.5 eV or more for holes, were 0.5 eV too low on average. About a fifth of the library was added after this comparison: most of its magnets, ordered alloys and semimetals, every crystal of over 24 atoms, and those with Pr, Nd or a noble gas. Eleven electron barriers with those metals, seven of them Cr's, were then 0.77 eV off, or 0.43 without Cr on BN, which was 2.2 eV too low. Three more were stopped unfinished.", "properties": {"electron barrier": {"bar": "missed, with an error in a change of substrate of 0.63 eV, against a bar of 0.40 and 1.31 for predicting no change", "least_change_taken_as_resolved": "0.65 eV"}, "hole barrier": {"bar": "missed, with an error in a change of substrate of 0.80 eV, against a bar of 0.40 and 1.71 for predicting no change", "least_change_taken_as_resolved": "0.8 eV"}}, "failed": {"a barrier's change between two metals on one substrate": "an error of 0.44 eV, against a bar of 0.40 and 0.38 for predicting no change", "work of separation": "an error in a change of 1.04 J/m², against a bar of 0.45 and 0.54 for predicting no change"}}, "known_limit": "Against measurements of liquid metals on crystals with a gap, this method's works of separation did worse than predicting no change. They are those of ideal, clean faces, and can be many times the measured ones, above all on diamond, SiC and nitrides.", "warnings": ["Nothing tests how far the two crystals would react in time, or whether this interface could be grown. Other faces, endings or oxygen contents can give very different values."], "caution": "Some of these results are doubtful; see the notes after them.", "substrate": {"formula": "SrSb2O6", "space_group": "P-31m", "lattice_lengths_A": [5.286, 5.286, 5.347], "face": "(10-11)", "cells_in_the_ending": 1, "outer_planes_before_relaxing": "O₂, SbO at 0.7 Å, SrO at 1.3 Å, Sb at 1.7 Å", "on_the_relaxed_bare_face": "each element's outermost atom lies at a depth of 0.0 Å for O, 0.7 Å for Sb and 1.0 Å for Sr", "hse06_gap_eV": 4.86, "r2scan_rvv10_gap_without_spin_orbit_coupling_eV": 3.7, "spin_orbit_coupling_included": true, "bare_ionisation_energy_eV": 8.79, "bare_electron_affinity_eV": 3.93}, "film": {"formula": "RuAl", "space_group": "Pm-3m", "lattice_lengths_A": [2.979, 2.979, 2.979], "face": "(110)", "cells_in_the_ending": 1, "outer_planes_before_relaxing": "RuAl, RuAl at 2.1 Å", "on_the_relaxed_bare_face": "each element's outermost atom lies at a depth of 0.0 Å for Ru and 0.0 Å for Al", "note": "The lattice lengths are the unstrained crystal's, and the bare levels the strained film's.", "bare_work_function_eV": 4.82}, "fit": "6 cells of RuAl(110) on 2 of SrSb₂O₆(10-11), with [1-11] along [1-210], in 74.4 Å² and 180 atoms; the film is strained by +2.5% and −3.5% in the plane and +0.7% along its normal", "values": {"electron_barrier_eV": 0.43, "hole_barrier_eV": 4.43, "work_of_separation_J_per_m2": 2.02, "shortest_distance_across_A": 1.77, "interface_dipole_eV": 0.47}, "standard_errors": {}, "definitions": {"electron_barrier_eV": "The substrate's conduction edge less the Fermi level.", "hole_barrier_eV": "The Fermi level less the substrate's valence edge.", "work_of_separation_J_per_m2": "The energy to part the interface into two relaxed slabs, with the film still strained.", "shortest_distance_across_A": "The shortest distance between an atom of the substrate and one of the film.", "interface_dipole_eV": "How far joining raises the film's levels against the substrate's, from where a common vacuum level puts them."}, "search": ["the learned potential PET-MAD, with D3's dispersion, relaxed 32 placings, and has a work of separation of 2.30 J/m² for this one", "SrSb₂O₆ ends, before relaxing and in one cell of its face, in O₂, SbO at 0.7 Å, SrO at 1.3 Å, Sb at 1.7 Å", "RuAl ends, before relaxing and in one cell of its face, in RuAl, RuAl at 2.1 Å"], "other_endings": [], "bonding": "shortest distance across 1.77 Å (Al–O, the film's atom first); contacts within 1.17 times their covalent radii and 0.7 Å of both atoms' shortest: Al–O 6.7 per nm² at 1.77–2.00 Å, Ru–O 9.4 per nm² at 2.05–2.43 Å, Ru–Sb 4.0 per nm² at 2.45–2.62 Å", "structure": {"cell_A": [[5.286, 0.0, 0.0], [0.0, 14.079, 0.0], [0.0, 0.0, 46.08]], "symbols": "O O Sb O Sr O Sb O O O O Sb O Sr O Sb O O O O Sb O Sr O Sb O O O O Sb O Sr O Sb O O O O Sb O Sr O Sb O O O O Sb O Sr O Sb O O O O Sb O Sr O Sb O O O O Sb O Sr O Sb O O O O Sb O Sr O Sb O O O O Sb O Sr O Sb O O O O Sb O Sr O Sb O O O O Sb O Sr O Sb O O Ru Al Ru Al Ru Al Ru Al Ru Al Ru Al Ru Al Ru Al Ru Al Ru Al Ru Al Ru Al Ru Al Ru Al Ru Al Ru Al Ru Al Ru Al Ru Al Ru Al Ru Al Ru Al Ru Al Ru Al Ru Al Ru Al Ru Al Ru Al Ru Al Ru Al Ru Al Ru Al Ru Al Ru Al Ru Al Ru Al", "substrate_atoms": 108, "positions_from_the_learned_potential_A": [[3.73, 3.11, 7.05], [4.78, 0.35, 7.08], [5.24, 2.03, 7.74], [0.98, 3.77, 7.77], [0.15, 6.21, 8.1], [1.72, 1.43, 8.47], [2.66, 3.19, 8.7], [3.3, 5.04, 9.14], [4.27, 2.21, 9.43], [0.99, 6.16, 10.46], [1.96, 3.38, 10.57], [2.64, 5.19, 11.02], [3.63, 6.9, 11.34], [0.02, 2.18, 11.67], [4.29, 4.48, 11.91], [0.0, 6.19, 12.2], [3.29, 0.98, 12.64], [1.65, 5.22, 12.77], [1.0, 2.1, 13.95], [4.64, 6.34, 14.08], [2.64, 1.13, 14.52], [3.64, 2.84, 14.8], [2.64, 5.15, 15.1], [4.29, 0.42, 15.39], [0.0, 2.12, 15.68], [0.65, 3.96, 16.11], [1.65, 1.15, 16.24], [3.64, 5.08, 17.43], [4.64, 2.28, 17.55], [5.29, 4.11, 17.99], [1.0, 5.81, 18.28], [2.64, 1.09, 18.57], [1.65, 3.4, 18.87], [2.64, 5.1, 19.15], [3.29, 6.93, 19.59], [4.29, 4.13, 19.72], [3.64, 1.02, 20.9], [1.99, 5.25, 21.03], [5.29, 0.05, 21.47], [0.97, 1.78, 21.84], [0.03, 4.1, 22.01], [4.27, 6.37, 22.39], [2.66, 1.09, 22.62], [3.32, 2.93, 23.05], [4.25, 0.04, 23.16], [1.45, 4.19, 24.74], [2.21, 1.2, 24.59], [2.99, 2.97, 25.02], [3.95, 4.74, 25.34], [0.22, 14.04, 25.19], [4.81, 2.3, 25.39], [0.21, 3.97, 26.27], [1.26, 6.83, 27.4], [2.72, 2.59, 27.06], [1.09, 10.15, 7.05], [2.14, 7.38, 7.08], [2.6, 9.07, 7.74], [3.63, 10.81, 7.77], [2.79, 13.25, 8.1], [4.36, 8.47, 8.47], [0.02, 10.23, 8.7], [0.66, 12.08, 9.14], [1.63, 9.25, 9.43], [3.63, 13.19, 10.46], [4.6, 10.42, 10.57], [0.0, 12.23, 11.02], [0.99, 13.94, 11.34], [2.66, 9.22, 11.67], [1.65, 11.52, 11.91], [2.64, 13.23, 12.2], [0.65, 8.02, 12.64], [4.29, 12.25, 12.77], [3.64, 9.14, 13.95], [1.99, 13.38, 14.08], [5.29, 8.17, 14.52], [1.0, 9.87, 14.8], [-0.0, 12.19, 15.1], [1.65, 7.46, 15.39], [2.64, 9.16, 15.68], [3.29, 11.0, 16.11], [4.29, 8.19, 16.24], [1.0, 12.12, 17.43], [1.99, 9.31, 17.55], [2.64, 11.15, 17.99], [3.64, 12.85, 18.28], [-0.0, 8.12, 18.57], [4.29, 10.44, 18.87], [0.0, 12.14, 19.15], [0.65, 13.97, 19.59], [1.65, 11.17, 19.72], [1.0, 8.06, 20.9], [4.64, 12.29, 21.03], [2.64, 7.09, 21.47], [3.61, 8.8, 21.83], [2.63, 11.12, 22.09], [1.62, 13.46, 22.45], [5.28, 8.08, 22.63], [0.61, 9.9, 23.14], [1.62, 7.07, 23.19], [3.65, 11.01, 24.62], [4.67, 8.16, 24.58], [5.28, 9.98, 25.05], [0.92, 11.74, 25.15], [2.67, 6.94, 25.38], [1.75, 9.39, 25.84], [2.48, 11.28, 26.27], [4.64, 13.43, 27.31], [4.57, 9.87, 26.98], [2.92, 9.25, 39.03], [2.03, 11.6, 39.02], [1.15, 10.43, 36.93], [3.79, 10.43, 36.95], [2.91, 9.25, 34.84], [2.03, 11.6, 34.83], [1.16, 10.44, 32.71], [3.8, 10.43, 32.72], [2.92, 9.26, 30.63], [2.06, 11.6, 30.55], [1.17, 10.34, 28.45], [3.8, 10.42, 28.62], [4.68, 11.6, 39.03], [3.8, 13.95, 39.02], [2.91, 12.77, 36.93], [0.27, 12.77, 36.95], [4.68, 11.6, 34.84], [3.79, 13.95, 34.83], [2.92, 12.77, 32.7], [0.28, 12.78, 32.71], [4.71, 11.61, 30.58], [3.79, 13.95, 30.6], [2.95, 12.82, 28.3], [0.43, 12.73, 28.55], [2.92, 2.22, 39.03], [2.03, 4.56, 39.02], [1.15, 3.39, 36.93], [3.79, 3.39, 36.95], [2.91, 2.21, 34.84], [2.03, 4.56, 34.83], [1.14, 3.38, 32.73], [3.78, 3.38, 32.73], [2.87, 2.22, 30.61], [2.02, 4.56, 30.65], [1.08, 3.44, 28.51], [3.72, 3.36, 28.6], [1.15, 13.95, 39.03], [0.27, 2.22, 39.02], [4.68, 1.04, 36.93], [2.03, 1.04, 36.95], [1.15, 13.95, 34.84], [0.27, 2.21, 34.83], [4.66, 1.04, 32.71], [2.02, 1.03, 32.72], [1.16, 13.94, 30.58], [0.23, 2.21, 30.62], [4.61, 0.99, 28.52], [1.98, 1.08, 28.51], [4.68, 4.56, 39.03], [3.8, 6.91, 39.02], [2.91, 5.73, 36.93], [0.27, 5.73, 36.95], [4.68, 4.56, 34.84], [3.79, 6.91, 34.83], [2.91, 5.74, 32.73], [0.26, 5.73, 32.75], [4.67, 4.56, 30.64], [3.82, 6.92, 30.63], [2.94, 5.71, 28.61], [0.26, 5.81, 28.62], [1.15, 6.91, 39.03], [0.27, 9.25, 39.02], [4.68, 8.08, 36.93], [2.03, 8.08, 36.95], [1.15, 6.91, 34.84], [0.27, 9.25, 34.83], [4.68, 8.08, 32.73], [2.05, 8.1, 32.75], [1.16, 6.91, 30.68], [0.28, 9.25, 30.63], [4.74, 8.14, 28.52], [2.09, 8.03, 28.59]], "relaxed_positions_A": [[3.73, 3.11, 7.05], [4.78, 0.35, 7.08], [5.24, 2.03, 7.74], [0.98, 3.77, 7.77], [0.15, 6.21, 8.1], [1.72, 1.43, 8.47], [2.66, 3.19, 8.7], [3.3, 5.04, 9.14], [4.27, 2.21, 9.43], [0.99, 6.16, 10.46], [1.96, 3.38, 10.57], [2.64, 5.19, 11.02], [3.63, 6.9, 11.34], [0.02, 2.18, 11.67], [4.29, 4.48, 11.91], [0.0, 6.19, 12.2], [3.29, 0.98, 12.64], [1.65, 5.22, 12.77], [1.0, 2.1, 13.95], [4.64, 6.34, 14.08], [2.64, 1.13, 14.52], [3.64, 2.84, 14.8], [2.64, 5.15, 15.1], [4.29, 0.42, 15.39], [0.0, 2.12, 15.68], [0.65, 3.96, 16.11], [1.65, 1.15, 16.24], [3.64, 5.08, 17.43], [4.64, 2.28, 17.55], [5.29, 4.11, 17.99], [1.0, 5.81, 18.28], [2.64, 1.09, 18.57], [1.65, 3.4, 18.87], [2.64, 5.1, 19.15], [3.29, 6.93, 19.59], [4.29, 4.13, 19.72], [3.64, 1.02, 20.9], [1.99, 5.25, 21.03], [5.29, 0.05, 21.47], [0.97, 1.77, 21.8], [0.07, 4.11, 22.14], [4.28, 6.38, 22.36], [2.65, 1.09, 22.61], [3.31, 2.93, 23.02], [4.24, 0.02, 23.15], [1.44, 4.17, 24.69], [2.2, 1.21, 24.55], [3.0, 2.97, 25.0], [3.97, 4.73, 25.29], [0.2, 14.0, 25.2], [4.82, 2.3, 25.3], [0.23, 3.94, 26.25], [1.27, 6.86, 27.44], [2.77, 2.61, 27.02], [1.09, 10.15, 7.05], [2.14, 7.38, 7.08], [2.6, 9.07, 7.74], [3.63, 10.81, 7.77], [2.79, 13.25, 8.1], [4.36, 8.47, 8.47], [0.02, 10.23, 8.7], [0.66, 12.08, 9.14], [1.63, 9.25, 9.43], [3.63, 13.19, 10.46], [4.6, 10.42, 10.57], [0.0, 12.23, 11.02], [0.99, 13.94, 11.34], [2.66, 9.22, 11.67], [1.65, 11.52, 11.91], [2.64, 13.23, 12.2], [0.65, 8.02, 12.64], [4.29, 12.25, 12.77], [3.64, 9.14, 13.95], [1.99, 13.38, 14.08], [5.29, 8.17, 14.52], [1.0, 9.87, 14.8], [0.0, 12.19, 15.1], [1.65, 7.46, 15.39], [2.64, 9.16, 15.68], [3.29, 11.0, 16.11], [4.29, 8.19, 16.24], [1.0, 12.12, 17.43], [1.99, 9.31, 17.55], [2.64, 11.15, 17.99], [3.64, 12.85, 18.28], [0.0, 8.12, 18.57], [4.29, 10.44, 18.87], [0.0, 12.14, 19.15], [0.65, 13.97, 19.59], [1.65, 11.17, 19.72], [1.0, 8.06, 20.9], [4.64, 12.29, 21.03], [2.64, 7.09, 21.47], [3.6, 8.79, 21.79], [2.65, 11.12, 22.23], [1.62, 13.46, 22.42], [5.28, 8.1, 22.63], [0.54, 9.92, 23.07], [1.61, 7.06, 23.17], [3.7, 11.04, 24.7], [4.66, 8.17, 24.54], [5.33, 9.98, 25.04], [0.99, 11.73, 25.09], [2.67, 6.95, 25.38], [1.8, 9.32, 25.58], [2.47, 11.24, 26.33], [4.75, 13.43, 27.34], [4.76, 9.88, 27.02], [2.94, 9.27, 39.06], [2.06, 11.61, 39.04], [1.18, 10.44, 36.95], [3.82, 10.44, 36.97], [2.94, 9.27, 34.86], [2.06, 11.61, 34.85], [1.18, 10.45, 32.73], [3.82, 10.43, 32.74], [2.96, 9.27, 30.63], [2.11, 11.62, 30.58], [1.24, 10.35, 28.46], [3.85, 10.43, 28.63], [4.7, 11.61, 39.06], [3.82, 13.96, 39.04], [2.94, 12.79, 36.95], [0.29, 12.79, 36.97], [4.7, 11.61, 34.86], [3.82, 13.96, 34.85], [2.94, 12.78, 32.72], [0.31, 12.8, 32.74], [4.73, 11.62, 30.62], [3.81, 13.96, 30.63], [2.99, 12.84, 28.3], [0.47, 12.7, 28.6], [2.94, 2.23, 39.06], [2.06, 4.58, 39.04], [1.18, 3.4, 36.95], [3.82, 3.4, 36.97], [2.94, 2.23, 34.86], [2.06, 4.57, 34.85], [1.17, 3.39, 32.74], [3.8, 3.4, 32.73], [2.86, 2.23, 30.59], [2.05, 4.58, 30.67], [1.09, 3.47, 28.49], [3.74, 3.37, 28.59], [1.18, 13.96, 39.06], [0.29, 2.23, 39.04], [4.7, 1.05, 36.95], [2.05, 1.05, 36.97], [1.17, 13.96, 34.86], [0.29, 2.23, 34.85], [4.68, 1.05, 32.74], [2.05, 1.04, 32.74], [1.18, 13.96, 30.6], [0.23, 2.22, 30.64], [4.64, 1.01, 28.54], [1.97, 1.07, 28.49], [4.7, 4.57, 39.06], [3.82, 6.92, 39.04], [2.94, 5.75, 36.95], [0.29, 5.75, 36.97], [4.7, 4.57, 34.86], [3.82, 6.92, 34.85], [2.94, 5.76, 32.74], [0.29, 5.73, 32.75], [4.7, 4.57, 30.63], [3.85, 6.92, 30.63], [2.92, 5.72, 28.59], [0.24, 5.82, 28.63], [1.18, 6.92, 39.06], [0.29, 9.27, 39.04], [4.7, 8.09, 36.95], [2.05, 8.09, 36.97], [1.17, 6.92, 34.86], [0.29, 9.27, 34.85], [4.72, 8.09, 32.75], [2.08, 8.11, 32.76], [1.19, 6.93, 30.68], [0.31, 9.25, 30.65], [4.8, 8.15, 28.51], [2.17, 8.07, 28.58]], "largest_force_eV_per_A": 0.051}, "notes_on_the_results": {"warnings": ["The joined cell has rearranged, moving an atom of O in SrSb₂O₆ by 1.7 Å, and another search could end elsewhere.", "The crystals have begun to react or mix, and the values include that. These atoms have lost at least half of their shortest bonds to their own crystal, and are bonded to the other: 4 O of SrSb₂O₆ (from Sb to Al)."]}, "run_times": ["structure search with the learned potential PET-MAD and D3 (180 atoms): 482 s on 16 vCPUs (AMD EPYC).", "r²SCAN+rVV10 potentials and edges of a bulk crystal in our DFT code (9 atoms): 5 s on 16 vCPUs (AMD EPYC).", "HSE06 band edges of a bulk crystal in our DFT code (9 atoms): 9 s on 16 vCPUs (AMD EPYC).", "r²SCAN+rVV10 relaxation of a slab in our DFT code, 3 runs (72 to 180 atoms): 56 to 1,166 s each on 16 vCPUs (Intel Xeon).", "r²SCAN+rVV10 single point of a slab in our DFT code, 3 runs (72 to 180 atoms): 36 to 692 s each on 16 vCPUs (Intel Xeon)."]}